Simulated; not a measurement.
{"formula": "Rb2Os3O5Cl7", "space_group": "C2/c", "property": "magnetic ground state among collinear orders", "method": {"name": "r²SCAN", "program": "dft", "known_error": "On oxides and halides that come out as metals without a U in our tests, it told rightly whether a magnet has a net moment or is an antiferromagnet in 25 of 44, and gave moments to 32 of 38 that have no magnetic order. Its competing phases and elements may have used any of our builds. Put on one zero, their energies agreed within 0.13 meV per atom in nine of ten, but about one magnetic run in fifty ended in another state."}, "notes": ["The moments are spins alone, and a site's is that within a sphere whose radius is about 0.4 of its atom's shortest bond.", "A label such as Os2 counts that element's sites, in the structure's order.", "The values with spin–orbit coupling rest on a further run, with no atom moved and the spins started along c. All the others leave it out.", "Without a U, r²SCAN can turn an insulating oxide or halide with moments into a metal.", "r²SCAN can give a metal moments that are too large, or that the real one lacks, and can choose the wrong order."], "caution": "Some of these results are doubtful; see the notes after them.", "values": {"magnetic_order": "antiferromagnetic", "kind_of_order_is_decided_in_this_method": true, "net_moment_μB_per_formula_unit": 0.0, "site_moments_μB": {"Os2": [0.2, -0.2], "O1": [0.12, -0.12], "O2": [0.21, -0.21], "O3": [0.11, -0.11]}, "with_spin_orbit": {"sizes_of_spin_moments_μB": {"Os": {"from": 0.01, "to": 0.17}, "O": 0.12}}, "without_it_on_the_same_k_points": {"sizes_of_spin_moments_μB": {"Os": {"from": 0.0, "to": 0.2}, "O": 0.15}}, "list_of_orders": [{"order": "the ground state's order (spins opposed in none of the Os2–Os2 pairs at 3.71 Å and all at 4.36 Å)", "energy_meV_per_magnetic_atom": -6.4}, {"order": "another order", "energy_meV_per_magnetic_atom": 0.0}, {"order": "parallel spins", "energy_meV_per_magnetic_atom": 0}, {"order": "spins opposed in all of the Os1–Os2 pairs at 3.66 Å, all of the Os2–Os2 pairs at 3.71 Å and none at 4.36 Å (0.3 μB on Os)", "energy_meV_per_magnetic_atom": 19.9}]}, "structure": {"cell": {"a": 16.961, "b": 8.518, "c": 10.511, "beta": 108.23}, "sites": [["Rb", "8f", 0.2153, 0.0438, 0.359], ["Os", "4e", 0, 0.443, 0.25], ["Os", "8f", 0.0014, 0.2108, 0.9578], ["O", "4a", 0, 0, 0], ["O", "8f", 0.0004, 0.2933, 0.1204], ["O", "8f", 0.0004, 0.4025, 0.8765], ["Cl", "4e", 0, 0.9171, 0.25], ["Cl", "8f", 0.1459, 0.2019, 0.6175], ["Cl", "8f", 0.1485, 0.2116, 0.0314], ["Cl", "8f", 0.1482, 0.4393, 0.3237]], "relaxed_in": "r²SCAN", "starting_structure": "a guess, made by putting other elements into another crystal's structure, and relaxing or resizing it with learned potentials"}, "ground_state": {"method": "r²SCAN", "program": "dft", "energy_above_hull_meV_per_atom": 0}, "notes_on_the_results": {"notes": ["By their coarse meshes of k-points, the list's energies can be several meV off.", "Spins are parallel out to 3.70 Å, and opposed in all of the Os2–Os2 pairs at 4.35 Å and in none at 5.01 Å. The pairs that O bridges at over 140° are Os–O–Os at 3.70 Å (180°), all parallel.", "This is the lowest state found from 20 collinear starts. The list's distances and energies, per magnetic atom, are from rougher runs with fewer k-points, on the structure relaxed from parallel spins. With the two compared states relaxed and with the full k-points, this state lies 4.2 meV per magnetic atom below parallel spins. The list leaves out the state without moments, which lies at +33. The atoms that count as magnetic here are 2/3 of the Os.", "Spin–orbit coupling takes the ground state's density of states at the Fermi level from 0.10 to 0.00 per eV per atom."]}}